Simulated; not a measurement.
{"material": "Im-3m W(100) on R3m GeTe(11-20)", "family": "metals on semiconductors and insulators", "design": {"substrate": "GeTe", "film": "W", "fit": 1}, "method": "One abrupt interface between two stoichiometric slabs in vacuum, at 0 K, with the film strained to the substrate. Indices are on the axes of each space group's standard setting. Each crystal was relaxed beforehand in r²SCAN+rVV10 in VASP. The learned potential PET-MAD ranked its faces and endings, and with D3 chose the arrangement, and but for magnetic metals and some other magnets set the film's thinning and inner displacements and each slab's far face, which DFT holds as they are. r²SCAN+rVV10 in our DFT code (PAW, 480 eV, dipole correction) relaxed up to 6 Å on each side of the interface, and the same atoms of each slab alone, for up to three pairs of endings. The values are those of the pair with the highest work of separation less the cost of its two cuts, which is the potential's less what the bare slabs gain in DFT. Band edges are those of the unstrained bulk crystals in HSE06, plus any spin–orbit shift, lined up by the atoms' potentials in each slab's middle, and followed to the interface along any field there. The spin–orbit shifts of GeTe are HSE06's own, on that build. They're how far the whole zone's edges move, against the mean potential, when the coupling is turned on.", "check_against_measurements": {"summary": "The barriers were compared with published measurements on 249 pairs, whatever face was measured and with a pair's two barriers related by its measured gap, and were 0.45 eV off for electrons and 0.53 for holes (root mean square), with the largest misses on wide gaps. Their differences between two substrates under one metal beat predicting none, though for electrons only narrowly without the gaps of over 5 eV, but those between two metals on one substrate didn't: they were 0.44 eV off against 0.38, though 70% of those measured at 0.2 eV or more had the right sign. The works were compared with those of 62 pairs, mostly from liquid drops on ceramics or glass and then raised by 28% (the median by which the solid metals' calculated surface energies exceed their liquids' measured surface tensions), and were 0.76 J/m² too high on average, most of all on nitrides, SiC and diamond, and their differences were worse than predicting none (1.04 against 0.54 J/m²). The dipole is unchecked. Where two metals' barriers were calculated to differ by 0.65 eV or more, the measured difference was typically a third of that, so a ranking of metals is the calculation's, and may not hold in real contacts. The 25 electron barriers that were calculated at 0.6 eV or less, with 1.5 eV or more for holes, were 0.5 eV too low on average. About a fifth of the library was added after this comparison: most of its magnets, ordered alloys and semimetals, every crystal of over 24 atoms, and those with Pr, Nd or a noble gas. Eleven electron barriers with those metals, seven of them Cr's, were then 0.77 eV off, or 0.43 without Cr on BN, which was 2.2 eV too low. Three more were stopped unfinished.", "properties": {"electron barrier": {"bar": "missed, with an error in a change of substrate of 0.63 eV, against a bar of 0.40 and 1.31 for predicting no change", "least_change_taken_as_resolved": "0.65 eV"}, "hole barrier": {"bar": "missed, with an error in a change of substrate of 0.80 eV, against a bar of 0.40 and 1.71 for predicting no change", "least_change_taken_as_resolved": "0.8 eV"}}, "failed": {"a barrier's change between two metals on one substrate": "an error of 0.44 eV, against a bar of 0.40 and 0.38 for predicting no change", "work of separation": "an error in a change of 1.04 J/m², against a bar of 0.45 and 0.54 for predicting no change"}}, "known_limit": "Against measurements of liquid metals on crystals with a gap, this method's works of separation did worse than predicting no change. They are those of ideal, clean faces, and can be many times the measured ones, above all on diamond, SiC and nitrides. Our DFT code often warns that a k-mesh, which is shifted off Γ, lacks the crystal's symmetry. For 107 bulk crystals with that warning, the HSE06 gaps were within 0.1 eV of VASP's. Its effect on the slabs is untested.", "warnings": ["Nothing tests how far the two crystals would react in time, or whether this interface could be grown. Other faces, endings or oxygen contents can give very different values."], "caution": "Some of these results are doubtful; see the notes after them.", "substrate": {"formula": "GeTe", "space_group": "R3m", "lattice_lengths_A": [4.177, 4.177, 10.751], "face": "(11-20)", "cells_in_the_ending": 1, "outer_planes_before_relaxing": "GeTe, GeTe at 2.1 Å", "on_the_relaxed_bare_face": "each element's outermost atom lies at a depth of 0.0 Å for Te and 0.2 Å for Ge", "hse06_gap_eV": 0.6, "r2scan_rvv10_gap_without_spin_orbit_coupling_eV": 0.55, "spin_orbit_coupling_included": true, "bare_ionisation_energy_eV": 4.68, "bare_electron_affinity_eV": 4.08}, "film": {"formula": "W", "space_group": "Im-3m", "lattice_lengths_A": [3.159, 3.159, 3.159], "face": "(100)", "cells_in_the_ending": 1, "outer_planes_before_relaxing": "W, W at 1.6 Å", "note": "The lattice lengths are the unstrained crystal's, and the bare levels the strained film's.", "bare_work_function_eV": 4.52}, "fit": "8 cells of W(100) on 3 of GeTe(11-20), with [01-1] along [1-10-1], in 77.8 Å² and 130 atoms; the film is strained by +1.9% and −4.4% in the plane and +1.2% along its normal", "values": {"electron_barrier_eV": 0.54, "hole_barrier_eV": 0.06, "work_of_separation_J_per_m2": 3.28, "shortest_distance_across_A": 2.5, "interface_dipole_eV": -0.1}, "standard_errors": {}, "definitions": {"electron_barrier_eV": "The substrate's conduction edge less the Fermi level.", "hole_barrier_eV": "The Fermi level less the substrate's valence edge.", "work_of_separation_J_per_m2": "The energy to part the interface into two relaxed slabs, with the film still strained.", "shortest_distance_across_A": "The shortest distance between an atom of the substrate and one of the film.", "interface_dipole_eV": "How far joining raises the film's levels against the substrate's, from where a common vacuum level puts them."}, "search": ["the learned potential PET-MAD, with D3's dispersion, relaxed 32 placings, and has a work of separation of 3.29 J/m² for this one", "GeTe ends, before relaxing and in one cell of its face, in GeTe, GeTe at 2.1 Å"], "other_endings": [], "bonding": "shortest distance across 2.50 Å (W–Ge, the film's atom first); contacts within 1.17 times their covalent radii and 0.7 Å of both atoms' shortest: W–Ge 19.3 per nm² at 2.50–2.95 Å, W–Te 15.4 per nm² at 2.78–3.48 Å", "structure": {"cell_A": [[4.32, 0.0, 0.0], [0.843, 18.006, 0.0], [0.0, 0.0, 48.0]], "symbols": "Ge Te Ge Te Ge Te Ge Te Ge Te Ge Te Ge Te Ge Te Ge Te Ge Te Ge Te Ge Te Ge Te Ge Te Ge Te Ge Te Ge Te Ge Te Ge Te Ge Te Ge Te Ge Te Ge Te Ge Te Ge Te Ge Te Ge Te Ge Te Ge Te Ge Te Ge Te Ge Te Ge Te W W W W W W W W W W W W W W W W W W W W W W W W W W W W W W W W W W W W W W W W W W W W W W W W W W W W W W W W W W W W W W W W", "substrate_atoms": 66, "positions_from_the_learned_potential_A": [[4.3, 6.07, 7.09], [4.1, 2.76, 6.82], [2.08, 2.94, 8.7], [2.08, 5.78, 8.89], [4.51, 6.08, 11.17], [4.14, 2.79, 11.09], [2.28, 2.99, 13.15], [2.13, 5.79, 13.15], [4.58, 5.99, 15.24], [4.15, 2.79, 15.24], [2.28, 2.99, 17.33], [2.13, 5.79, 17.33], [4.58, 5.99, 19.42], [4.15, 2.79, 19.42], [2.28, 2.99, 21.5], [2.13, 5.79, 21.5], [4.48, 5.93, 23.77], [4.17, 2.77, 23.73], [2.16, 3.04, 25.62], [2.15, 5.76, 25.73], [2.06, 5.8, 28.75], [4.11, 3.4, 28.19], [4.58, 12.07, 7.09], [4.39, 8.76, 6.82], [2.36, 8.94, 8.7], [2.36, 11.78, 8.89], [4.79, 12.08, 11.17], [4.42, 8.8, 11.09], [2.56, 8.99, 13.15], [2.41, 11.8, 13.15], [4.86, 11.99, 15.24], [4.43, 8.8, 15.24], [2.56, 8.99, 17.33], [2.41, 11.8, 17.33], [4.86, 11.99, 19.42], [4.43, 8.8, 19.42], [2.56, 8.99, 21.5], [2.41, 11.8, 21.5], [4.75, 11.92, 23.8], [4.44, 8.76, 23.73], [2.42, 9.05, 25.61], [2.4, 11.75, 25.74], [2.27, 10.56, 28.82], [4.31, 8.21, 28.17], [4.02, 0.07, 7.09], [4.67, 14.76, 6.82], [2.64, 14.94, 8.7], [2.65, 17.79, 8.89], [4.23, 0.08, 11.17], [4.7, 14.8, 11.09], [2.84, 14.99, 13.15], [2.7, 17.8, 13.15], [5.14, 17.99, 15.24], [4.71, 14.8, 15.24], [2.84, 14.99, 17.33], [2.7, 17.8, 17.33], [5.14, 17.99, 19.42], [4.71, 14.8, 19.42], [2.84, 14.99, 21.5], [2.7, 17.8, 21.5], [5.0, 17.94, 23.77], [4.73, 14.77, 23.62], [2.62, 15.1, 25.45], [2.68, 17.77, 25.68], [1.88, 1.02, 28.86], [2.53, 14.78, 28.42], [2.08, 5.8, 41.18], [1.97, 3.55, 39.74], [2.07, 5.8, 38.09], [1.97, 3.55, 36.52], [2.07, 5.8, 34.89], [1.96, 3.55, 33.3], [2.07, 5.8, 31.69], [4.22, 5.78, 30.1], [2.29, 10.3, 41.18], [2.18, 8.05, 39.74], [2.28, 10.3, 38.09], [2.18, 8.05, 36.52], [2.28, 10.29, 34.91], [2.18, 8.04, 33.3], [2.28, 10.3, 31.73], [4.44, 10.27, 30.16], [4.34, 8.05, 41.18], [4.23, 5.8, 39.74], [4.34, 8.05, 38.09], [4.23, 5.8, 36.52], [4.34, 8.04, 34.89], [4.23, 5.8, 33.3], [4.33, 8.04, 31.69], [2.19, 8.08, 30.09], [2.5, 14.8, 41.18], [2.39, 12.55, 39.74], [2.49, 14.8, 38.09], [2.39, 12.55, 36.52], [2.5, 14.8, 34.94], [2.39, 12.54, 33.36], [2.5, 14.8, 31.82], [4.68, 14.8, 30.26], [4.55, 12.55, 41.18], [4.45, 10.3, 39.74], [4.55, 12.55, 38.09], [4.44, 10.3, 36.52], [4.55, 12.54, 34.91], [4.44, 10.29, 33.32], [4.55, 12.55, 31.71], [2.39, 12.64, 30.25], [1.87, 1.29, 41.18], [2.6, 17.05, 39.74], [1.86, 1.3, 38.09], [2.6, 17.05, 36.52], [1.86, 1.3, 34.91], [2.6, 17.06, 33.36], [1.87, 1.29, 31.74], [4.04, 1.31, 30.16], [4.77, 17.05, 41.18], [4.66, 14.8, 39.74], [4.76, 17.05, 38.09], [4.65, 14.8, 36.52], [4.76, 17.06, 34.91], [4.66, 14.8, 33.38], [4.77, 17.04, 31.71], [2.61, 16.94, 30.24], [4.13, 3.55, 41.18], [4.02, 1.3, 39.74], [4.13, 3.55, 38.09], [4.02, 1.3, 36.52], [4.13, 3.55, 34.9], [4.02, 1.3, 33.32], [4.12, 3.55, 31.69], [1.97, 3.51, 30.09]], "relaxed_positions_A": [[4.3, 6.07, 7.09], [4.1, 2.76, 6.82], [2.08, 2.94, 8.7], [2.08, 5.78, 8.89], [4.51, 6.08, 11.17], [4.14, 2.79, 11.09], [2.28, 2.99, 13.15], [2.13, 5.79, 13.15], [4.58, 5.99, 15.24], [4.15, 2.79, 15.24], [2.28, 2.99, 17.33], [2.13, 5.79, 17.33], [4.58, 5.99, 19.42], [4.15, 2.79, 19.42], [2.28, 2.99, 21.5], [2.13, 5.79, 21.5], [4.51, 5.96, 23.73], [4.18, 2.81, 23.7], [2.2, 3.07, 25.63], [2.15, 5.79, 25.74], [2.03, 5.8, 28.74], [4.07, 3.25, 28.13], [4.58, 12.07, 7.09], [4.39, 8.76, 6.82], [2.36, 8.94, 8.7], [2.36, 11.78, 8.89], [4.79, 12.08, 11.17], [4.42, 8.8, 11.09], [2.56, 8.99, 13.15], [2.41, 11.8, 13.15], [4.86, 11.99, 15.24], [4.43, 8.8, 15.24], [2.56, 8.99, 17.33], [2.41, 11.8, 17.33], [4.86, 11.99, 19.42], [4.43, 8.8, 19.42], [2.56, 8.99, 21.5], [2.41, 11.8, 21.5], [4.78, 11.95, 23.72], [4.46, 8.81, 23.68], [2.46, 9.13, 25.58], [2.43, 11.82, 25.66], [2.24, 10.68, 28.75], [4.23, 8.38, 28.08], [4.02, 0.07, 7.09], [4.67, 14.76, 6.82], [2.64, 14.94, 8.7], [2.65, 17.79, 8.89], [4.23, 0.08, 11.17], [4.7, 14.8, 11.09], [2.84, 14.99, 13.15], [2.7, 17.8, 13.15], [5.14, 17.99, 15.24], [4.71, 14.8, 15.24], [2.84, 14.99, 17.33], [2.7, 17.8, 17.33], [5.14, 17.99, 19.42], [4.71, 14.8, 19.42], [2.84, 14.99, 21.5], [2.7, 17.8, 21.5], [5.04, 17.96, 23.73], [4.77, 14.8, 23.56], [2.64, 15.1, 25.38], [2.69, 17.78, 25.68], [1.86, 0.87, 28.74], [2.49, 14.79, 28.31], [2.06, 5.78, 41.13], [1.95, 3.53, 39.69], [2.06, 5.78, 38.04], [1.95, 3.53, 36.47], [2.06, 5.78, 34.85], [1.95, 3.52, 33.26], [2.05, 5.78, 31.67], [4.2, 5.77, 30.14], [2.27, 10.28, 41.13], [2.16, 8.03, 39.69], [2.27, 10.28, 38.04], [2.16, 8.03, 36.47], [2.26, 10.27, 34.85], [2.16, 8.04, 33.26], [2.26, 10.29, 31.66], [4.41, 10.28, 30.1], [4.33, 8.03, 41.13], [4.22, 5.78, 39.69], [4.32, 8.03, 38.04], [4.22, 5.78, 36.47], [4.32, 8.03, 34.83], [4.21, 5.78, 33.27], [4.31, 8.02, 31.62], [2.16, 8.07, 30.01], [2.48, 14.78, 41.13], [2.38, 12.54, 39.69], [2.48, 14.79, 38.04], [2.37, 12.54, 36.47], [2.48, 14.79, 34.89], [2.36, 12.52, 33.31], [2.48, 14.79, 31.79], [4.64, 14.78, 30.15], [4.54, 12.53, 41.13], [4.43, 10.29, 39.69], [4.53, 12.54, 38.04], [4.43, 10.28, 36.47], [4.53, 12.52, 34.87], [4.42, 10.28, 33.27], [4.52, 12.54, 31.7], [2.34, 12.71, 30.21], [1.85, 1.28, 41.13], [2.59, 17.04, 39.69], [1.85, 1.28, 38.04], [2.58, 17.04, 36.47], [1.85, 1.29, 34.85], [2.6, 17.05, 33.31], [1.86, 1.27, 31.66], [4.03, 1.29, 30.09], [4.75, 17.04, 41.13], [4.64, 14.79, 39.69], [4.74, 17.04, 38.04], [4.64, 14.79, 36.47], [4.75, 17.05, 34.87], [4.64, 14.79, 33.33], [4.76, 17.03, 31.69], [2.62, 16.86, 30.21], [4.12, 3.53, 41.13], [4.01, 1.28, 39.69], [4.11, 3.53, 38.04], [4.01, 1.28, 36.47], [4.11, 3.53, 34.83], [4.01, 1.29, 33.27], [4.12, 3.54, 31.62], [1.95, 3.5, 30.02]], "largest_force_eV_per_A": 0.072}, "notes_on_the_results": {"warnings": ["The joined cell has rearranged, moving an atom of Ge in GeTe by 2.4 Å, and another search could end elsewhere.", "The crystals have begun to react or mix, and the values include that. These atoms have lost at least half of their shortest bonds to their own crystal, and are bonded to the other: 1 Te of GeTe (from Ge to W).", "The comparison with measurements had no search of the whole zone, and took every spin–orbit shift from r²SCAN, so it doesn't test how the edges of GeTe are found here."]}, "run_times": ["structure search with the learned potential PET-MAD and D3 (130 atoms): 250 s on 16 vCPUs (AMD EPYC).", "r²SCAN+rVV10 potentials and edges of a bulk crystal in our DFT code (2 atoms): 11 s on 16 vCPUs (AMD EPYC).", "HSE06 band edges of a bulk crystal in our DFT code (2 atoms): 11 s on 16 vCPUs (AMD EPYC).", "r²SCAN+rVV10 relaxation of a slab in our DFT code, 3 runs (64 to 130 atoms): 139 to 1,076 s each on 16 vCPUs (Intel Xeon).", "r²SCAN+rVV10 single point of a slab in our DFT code (130 atoms): 241 s on 60 vCPUs (Intel Xeon).", "r²SCAN+rVV10 single point of a slab in our DFT code, 2 runs (64 to 66 atoms): 104 to 143 s each on 16 vCPUs (AMD EPYC, Intel Xeon).", "HSE06 band edges of GeTe, at listed points and over the zone, in our DFT code (2 atoms): 11 s on 16 vCPUs (AMD EPYC).", "HSE06 band edges of GeTe over the zone, without and with spin–orbit coupling, each started from r²SCAN, in our DFT code (2 atoms): 110 s on 16 vCPUs (Intel Xeon)."]}